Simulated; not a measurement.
{"formula": "FrNa2NbO4", "space_group": "I-42m", "property": "Bader charges", "method": {"name": "r²SCAN, with Bader's analysis of the density", "program": "our DFT code", "known_error": "In our tests on over 100 crystals, our DFT code's and VASP's mean charges of an element differed by 0.01 e in the median, and by about 0.3 e at most, in perchlorates, where our DFT code's match a calculation with all the electrons."}, "notes": ["A Bader charge is not an oxidation state: in a salt it's usually smaller, and in an alloy it also counts how the atoms share the space.", "Our own script averages the atoms' charges, and gives any maximum of the density on a bond between two like atoms of a non-metal or metalloid to those atoms.", "The values leave out spin–orbit coupling.", "The remaining notes are on the crystal's structure and ground state.", "Nearly all the compounds of Fr from which the hull is built are copies of like elements' compounds, so a missing competing phase is likelier than usual.", "In a wide-gap oxide of Ti, V, Nb, Ta, Mo or W, the gap in r²SCAN is typically 0 to 15% below the measured edge of absorption, by our tests.", "With spin–orbit coupling a gap in r²SCAN is usually too narrow, so it needn't be nearer the real one than the gap without."], "structure": {"cell": {"a": 6.049, "c": 8.089}, "sites": [["Fr", "2a", 0, 0, 0], ["Na", "4d", 0, 0.5, 0.25], ["Nb", "2b", 0, 0, 0.5], ["O", "8i", 0.1747, 0.1747, 0.3636]], "relaxed_in": "r²SCAN", "starting_structure": "a guess, made by putting other elements into another crystal's structure, with its cell estimated from like compounds, by learned potentials and a fit to DFT's volumes"}, "values": {"mean_charges_e": {"Fr": 0.84, "Na": 0.89, "Nb": 2.62, "O": -1.31}, "mean_basin_volumes_Å3": {"Fr": 37.0, "Na": 9.7, "Nb": 12.0, "O": 19.9}}, "ground_state": {"method": "r²SCAN", "program": "our DFT code", "energy_above_hull_meV_per_atom": 58, "magnetic_order": "none"}, "run_times": {"this_property": ["Our DFT code, r²SCAN single point with Bader charges (8 atoms, 7×7×7 k-mesh): 31 s on 4 vCPUs (Intel Xeon)."]}}